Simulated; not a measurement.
{"film": "amorphous In–Ga oxide (In:Ga = 1:2)", "defect": "one Cl in place of an O", "series": "Cl atoms in place of O in amorphous In–Ga oxide (In:Ga = 1:2), from site to site", "method": "Plane-wave PAW DFT in our DFT code, at the one k-point (¼, ¼, ¼) and at the film's own fixed lattice. r²SCAN found the structures, with the middle of a smooth cutoff at 330 eV in the searches and then at 540 eV. HSE06, DD-PBE0 and HISS are single points at those structures, at 510 eV. DD-PBE0 has 1/ε∞ = 0.284 of exact exchange, by the film's calculated ε∞, and HISS is a double range-separated hybrid. An even number of electrons was relaxed without spin, and then tested for a lower magnetic state in r²SCAN, but not in the hybrids. \"HSE06, relaxed\" is no single point, but has each structure converged again in HSE06. At each charge DFT relaxed starting structures about the site. Where a first round of those gave a form of the wanted sort, with an even number of electrons, a learned potential proposed more. The lowest form of that sort was taken, which needn't be the lowest in the cell. Where hops were searched, it then settled, step by step, into any lower minimum that it reaches with its charge kept, either over less than 0.2 eV or, if that minimum is no hop away, by a way no higher than its lowest hop. The film wasn't annealed about it. At +1 it's the ion Cl⁻ at the chosen O's site, or within 2.5 Å of it. At −1, r²SCAN searched for a form that traps two further electrons on metals, of which one lies within 4.2 Å of that site or of the ion. Where there is none, or the level (+1/−1) lies over the conduction edge, it's a shallow donor as far as this search shows, and any such trap is at most metastable. Its starts had the ion at or beside its site, so that form and level are for an ion that has had no time to diffuse away. Parting into a neutral vacancy and a distant ion is often lower, and is estimated apart, where both were calculated. That adds the vacancy's formation energy to that of the added ion that is its cell's lowest in r²SCAN, with no interaction or barrier. Charge 0 wasn't searched, since all three traps of one electron that we tested gave it to the band in a larger cell. A hop moves the defect by over 1.5 Å, or changes which anions are bonded to each other. It keeps its charge all the way, and in r²SCAN has a barrier back of at least 0.15 eV. Ways on which the charge leaves for a band weren't aimed at, and don't count. A move of under 2.5 Å counts only if the ion both loses a metal and gains one. Changing places with an O was hardly searched. A hop may only cross the void that it's in, and leaving that can take several times as much, so the lowest doesn't show how mobile it is. Its hops were aimed at places between the film's atoms. Most leave its own site vacant, though an O may move in. Those by way of a second vacancy, which may be far lower, weren't searched. A hop's barrier is r²SCAN's highest saddle over the start, with no zero-point energy or correction for images. Where it has several, those within 0.1 eV of that one were tested too, and some lower ones, as where its prefactor is large. Its rate adds the waiting time over any of them that lengthens the wait by a quarter or more in some method. An untested one may still be the slowest. A rate is along that one way, and counts no time in any minimum but the start. A hop's end may fall further. A single hop may be undone, so these aren't the activation energies of diffusion. Climbing-image nudged elastic bands (NEBs) ran towards the likeliest neighbouring minima. A saddle was sought at each hump, and any that converged was relaxed down both sides, until saddles, or NEBs with no hump, joined the two ends, or a few rounds had run. The lowest hops found are given, with each sort of end in turn. Rates are from harmonic transition-state theory with quantum modes and no thermal expansion, times Skodje and Truhlar's tunnelling factor for a parabolic barrier. A prefactor is one saddle's rate divided by exp(−barrier/kT), so it includes the zero-point energy, which the barrier leaves out. Every method's rate has r²SCAN's prefactor, in which any other mode within 15 cm⁻¹ of zero counts as 15. The modes are the whole cell's, at the lower cutoff. Structures and charges are r²SCAN's. A way that was still unjoined after a few rounds of NEBs was dropped, unless those put it under every joined hop, in which case more were run. In, Ga and Zn count as bonded to O, F or N within 2.65, 2.35 and 2.5 Å, and to Cl within 0.35 more. Two anions are bonded within 2.1 Å, or 2.3 with Cl. A metal's count of O leaves out an added O₂. Its bond to O is broken or made if it passes that length by 0.15 Å on both sides.", "film's_making": "The film is modelled by 8 cubic, periodic and stoichiometric cells of 180 atoms, with no surface and no hydrogen of their own. A learned potential cooled each from a melt, at 10 K/ps from 1,900 to 700 K, at no pressure. r²SCAN relaxed the cells to zero pressure, though a cube keeps a shear stress of about 1 GPa, and aged them: it put a vacancy (neutral, and +2) or a proton at each O, or a hydride beside each metal atom, relaxed, undid that and relaxed again, and kept any form that was over 0.04 eV lower with no O–O or metal–metal bond. A wider search can still find lower ones. A sputtered or ALD film isn't made so, and its structure may differ.", "known_errors": "At 14 sites of seven such defects in two compositions, r²SCAN's search was repeated with about twice the starts and paths. Two, of F and Cl in an O's place, found lower starts and hadn't ended. Of the others' 14 lowest barriers, eight stayed within 0.05 eV, and six fell, by 3 to 23%, so a lower hop is often missed. Converged again in cells four times as large, in r²SCAN at the lower cutoff, 13 barriers moved by 0.06 eV (root mean square; 4% of their mean), and one of them by about 20%. Another, which moves 26 atoms, didn't converge there. At the same structures, 94 r²SCAN barriers, none of them O₂'s, differed in VASP by 0.05 eV (root mean square; 4% of their mean), and the oxide ion's by 9%. Against the RPA at the same structures, 131 barriers of F, Cl, N₂ and the oxide ion differed by 8% in r²SCAN, 4% in HSE06, 5% in DD-PBE0 and 14% in HISS (root mean squares, over their mean of 1.3 eV). These defects' prefactors weren't tested, and nor was the harmonic approximation.", "lab_check": "We know of no measured barrier or rate that is surely this defect's, so these values are unchecked.", "cell": {"atoms": "In24 Ga48 O108", "side_Å": 13.02, "film's_density_g/cm³": 5.82}, "site": "cell 1, site 165 (In2Ga), an O that was chosen at random, apart from its cell's others, though its defect then led to a lower form of the cell", "charges": [{"charge": "+1", "start": {"it_is": "a chloride ion", "its_anions": [{"atom": "Cl", "its_metals_(and_how_many_O_each_has)": "Ga at 2.20 Å (3 O), In at 2.56 Å (5 O), In at 2.82 Å (5 O)", "Bader_charge_e": -0.62}]}, "search": "18 relaxations at neighbouring places, 14 NEBs and 7 saddles, some of which may be the same", "hops": [{"hop": "Cl moves to another place", "its_move_Å": 2.72, "its_metals": {"kept": "In", "lost": "InGa", "gained": "InGa"}, "from_its_site_at_the_start_and_the_end_Å": [0.2, 2.9], "an_O_ends_within_1_Å_of_where_it_was": false, "saddles_on_the_way": 2, "film's_change": {"furthest_move": "O by 3.26 Å", "move_over_0.5_Å": "6 O, 1 Cl, 2 Ga and 1 In", "bonds_broken": "3 In–O and 2 Ga–O", "bonds_made": "2 In–O and 3 Ga–O"}, "saddle": {"its_unstable_mode_moves_most": "O", "its_anions": [{"atom": "Cl", "its_metals_(and_how_many_O_each_has)": "Ga at 2.25 Å (3 O), In at 2.58 Å (5 O), In at 2.89 Å (5 O)", "Bader_charge_e": -0.63}], "moving_O's_metals": "Ga at 1.91 Å (5 O), Ga at 1.95 Å (5 O), In at 2.41 Å (5 O)", "atoms_within_3.5_Å_of_the_moving_O_xyz": "O 0.00 0.00 0.00; Ga 1.66 0.71 -0.63; Ga 0.40 -0.43 1.86; In -0.40 -2.31 -0.54; O 2.06 0.42 1.20; O -0.82 -1.94 1.45; O -1.27 -1.17 -2.08; In -1.23 2.43 -0.23; O 1.26 0.78 -2.46; O 0.87 2.75 -0.73; Ga -0.39 0.14 -3.06; O -1.23 1.78 -2.28; O -0.16 0.55 3.33", "imaginary_wavenumber_cm⁻¹": 140}, "end": {"it_is": "a chloride ion", "its_anions": [{"atom": "Cl", "its_metals_(and_how_many_O_each_has)": "In at 2.44 Å (4 O), In at 2.49 Å (4 O), Ga at 2.68 Å (5 O)", "Bader_charge_e": -0.64}]}, "end_over_the_start_eV": {"r²SCAN": 2.62, "HSE06": 2.77, "DD-PBE0": 2.84, "HISS": 3.13, "HSE06, relaxed": 2.76}, "barrier_eV": {"r²SCAN": 2.96, "HSE06": 3.22, "DD-PBE0": 3.35, "HISS": 3.84, "HSE06, relaxed": 3.23}, "barrier's_range_across_methods": {"eV": 0.88, "percent_of_their_mean": 26}, "zero-point_change_eV": -0.14, "rates": {"100 °C": {"prefactor_THz": 3600.0, "log10_of_the_rate_per_second": {"r²SCAN": -24.4, "HSE06": -28.0, "DD-PBE0": -29.7, "HISS": -36.2, "HSE06, relaxed": -28.0}, "range_in_decades": 11.8}, "250 °C": {"prefactor_THz": 1900.0, "log10_of_the_rate_per_second": {"r²SCAN": -13.2, "HSE06": -15.8, "DD-PBE0": -17.0, "HISS": -21.7, "HSE06, relaxed": -15.8}, "range_in_decades": 8.4}, "400 °C": {"prefactor_THz": 1500.0, "log10_of_the_rate_per_second": {"r²SCAN": -7.0, "HSE06": -9.0, "DD-PBE0": -9.9, "HISS": -13.5, "HSE06, relaxed": -9.0}, "range_in_decades": 6.6}}, "notes": ["Its prefactor is unusually large, as the modes are much softer at the saddle. The harmonic rate may be too high, or another of its saddles may limit it."]}], "barriers_of_the_other_hops_that_were_found,_in_r²SCAN_at_the_lower_cutoff_eV": [3.15]}], "note_on_the_runs": "A run of rough relaxations has up to four, with the time of all and the steps of the longest.", "run_times": ["rough r²SCAN relaxations of a search, in our DFT code, 20 runs (180 atoms): 408 to 2,786 s each on 4 vCPUs (AMD EPYC, Intel Xeon).", "rough r²SCAN bands, with their saddles and descents, in our DFT code, 59 runs (180 atoms): 186 to 6,122 s each on 4 vCPUs (AMD EPYC, Intel Xeon).", "r²SCAN saddle search and single point, in our DFT code (180 atoms): 321 s on 8 vCPUs (Intel Xeon).", "single points in HSE06, DD-PBE0, HISS, with the search for lower states, in our DFT code, 2 runs (180 atoms): 41 to 59 s each on one H100.", "HSE06 saddle search and single point, in our DFT code (180 atoms): 32 s on one H100.", "r²SCAN relaxation and single point, in our DFT code (180 atoms): 259 s on 8 vCPUs (Intel Xeon).", "HSE06 relaxation and single point, in our DFT code (180 atoms): 27 s on one H100.", "the whole cell's rough r²SCAN force constants, by finite differences, in our DFT code, 3 runs (180 atoms): 208 to 257 s each on one H100.", "single points in r²SCAN, HSE06, DD-PBE0, HISS, with the search for lower states, in our DFT code, 2 runs (180 atoms): 47 to 49 s each on one H100."]}